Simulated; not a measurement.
{"formula": "Ba3LaInS6", "space_group": "R-3c", "property": "Bader charges", "method": {"name": "r²SCAN+rVV10, with Bader's analysis of the density", "program": "our DFT code", "known_error": "In our tests on over 100 crystals, our DFT code's and VASP's mean charges of an element differed by 0.01 e in the median, and by about 0.3 e at most, in perchlorates, where our DFT code's match a calculation with all the electrons."}, "notes": ["A Bader charge is not an oxidation state: in a salt it's usually smaller, and in an alloy it also counts how the atoms share the space.", "Our own script averages the atoms' charges, and gives any maximum of the density on a bond between two like atoms of a non-metal or metalloid to those atoms.", "The remaining notes are on the crystal's structure and ground state.", "The gap in r²SCAN+rVV10 is typically 20 to 30% too narrow, by our tests."], "values": {"mean_charges_e": {"Ba": 1.49, "La": 1.88, "In": 1.38, "S": -1.29}, "mean_basin_volumes_Å3": {"Ba": 26.5, "La": 22.1, "In": 14.8, "S": 30.8}}, "structure": {"cell": {"a": 12.141, "c": 14.146}, "sites": [["Ba", "18e", 0.3788, 0, 0.25], ["La", "6a", 0, 0, 0.25], ["In", "6b", 0, 0, 0], ["S", "36f", 0.0274, 0.1869, 0.388]], "relaxed_in": "r²SCAN+rVV10", "starting_structure": "a guess, made by putting other elements into another crystal's structure, and relaxing or resizing it with learned potentials"}, "ground_state": {"method": "r²SCAN+rVV10", "program": "our DFT code", "energy_above_hull_meV_per_atom": 0, "magnetic_order": "none"}, "run_times": {"this_property": ["Our DFT code, r²SCAN+rVV10 single point with Bader charges (22 atoms, 80 k-points): 18 s on 16 vCPUs (AMD EPYC)."]}}